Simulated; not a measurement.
{"material": "P3₁21 BaZnO₂(01-12) on P4mm BaTiO₃(110)", "family": "junctions of semiconductors and insulators", "design": {"substrate": "BaTiO3", "film": "BaZnO2", "fit": 1}, "method": "One abrupt interface between two stoichiometric slabs in vacuum, at 0 K, with the film strained to the substrate. Indices are on the axes of each space group's standard setting. Each crystal was relaxed beforehand in r²SCAN+rVV10 in VASP. The learned potential PET-MAD ranked its faces and endings, and with D3 chose the arrangement, and but for magnetic metals and some other magnets set the film's thinning and inner displacements and each slab's far face, which DFT holds as they are. r²SCAN+rVV10 in our DFT code (PAW, 480 eV, dipole correction) relaxed up to 6 Å on each side of the interface, and the same atoms of each slab alone, for up to three pairs of endings. The values are those of the pair with the highest work of separation less the cost of its two cuts, which is the potential's less what the bare slabs gain in DFT. Band edges are those of the unstrained bulk crystals in HSE06, plus any spin–orbit shift from r²SCAN in VASP, lined up by the atoms' potentials in each slab's middle, and followed to the interface along any field there.", "check_against_measurements": {"summary": "The valence offsets were compared with published measurements on 103 pairs, whatever face was measured, and the conduction offsets on 40, many of them derived from measured gaps. They were 0.91 and 0.93 eV off (root mean square). Half of the valence offsets were within 0.38 eV, but 19 missed by over 1 eV, and the worst by 3.9 eV. Sorted afterwards, those with a face that is said to be made neutral by a partly filled plane, or with a warning of a field, did no better than predicting no change, and those with a gap of over 6 eV were about 1.2 eV off. The work and the dipole are unchecked. About a fifth of the library was added after this comparison: most of its magnets, ordered alloys and semimetals, every crystal of over 24 atoms, and those with Pr, Nd or a noble gas.", "properties": {"valence offset": {"bar": "missed, with a mean error in a change of 0.92 eV, against a bar of 0.35 and 1.76 for predicting no change", "least_change_taken_as_resolved": "0.95 eV"}, "conduction offset": {"bar": "missed, with a mean error in a change of 0.70 eV, against a bar of 0.35 and 1.42 for predicting no change", "least_change_taken_as_resolved": "0.95 eV"}}}, "warnings": ["Nothing tests how far the two crystals would react in time, or whether this interface could be grown. Other faces, endings or oxygen contents can give very different values."], "caution": "Some of these results are doubtful; see the notes after them.", "substrate": {"formula": "BaTiO3", "space_group": "P4mm", "lattice_lengths_A": [3.976, 3.976, 4.038], "face": "(110)", "cells_in_the_ending": 1, "outer_planes_before_relaxing": "O, BaTiO at 1.4 Å, O₂ at 2.8 Å (the cut goes through a plane of O₂, and leaves it partly filled, with O)", "on_the_relaxed_bare_face": "each element's outermost atom lies at a depth of 0.0 Å for O, 1.0 Å for Ba and 1.3 Å for Ti", "hse06_gap_eV": 3.28, "r2scan_rvv10_gap_without_spin_orbit_coupling_eV": 2.21, "spin_orbit_coupling_included": true, "bare_ionisation_energy_eV": 6.93, "bare_electron_affinity_eV": 3.65}, "film": {"formula": "BaZnO2", "space_group": "P3_121", "lattice_lengths_A": [5.863, 5.863, 6.701], "face": "(01-12)", "cells_in_the_ending": 1, "outer_planes_before_relaxing": "O, O at 0.3 Å, Ba₃Zn₂O at 1.2 Å, ZnO at 1.5 Å (the cut goes through a plane of O₂, and leaves it partly filled, with O)", "on_the_relaxed_bare_face": "each element's outermost atom lies at a depth of 0.0 Å for O, 0.7 Å for Ba and 1.1 Å for Zn", "note": "The lattice lengths are the unstrained crystal's, and the bare levels the strained film's.", "hse06_gap_eV": 3.98, "r2scan_rvv10_gap_without_spin_orbit_coupling_eV": 2.82, "spin_orbit_coupling_included": true, "bare_ionisation_energy_eV": 6.04, "bare_electron_affinity_eV": 2.06}, "fit": "1 cell of BaZnO₂(01-12) on 3 of BaTiO₃(110), with [2-1-10] along [1-10], in 68.1 Å² and 189 atoms; the film is strained by −0.4% and −4.1% in the plane and +2.5% along its normal", "values": {"valence_offset_eV": 0.2, "conduction_offset_eV": 0.89, "work_of_separation_J_per_m2": 2.24, "shortest_distance_across_A": 1.92, "interface_dipole_eV": -0.69, "alignment": "staggered (type II), with the lower conduction edge in BaTiO₃ and the higher valence edge in BaZnO₂"}, "standard_errors": {}, "definitions": {"valence_offset_eV": "The film's valence edge less the substrate's.", "conduction_offset_eV": "The film's conduction edge less the substrate's.", "work_of_separation_J_per_m2": "The energy to part the interface into two relaxed slabs, with the film still strained.", "shortest_distance_across_A": "The shortest distance between an atom of the substrate and one of the film.", "interface_dipole_eV": "How far joining raises the film's levels against the substrate's, from where a common vacuum level puts them."}, "search": ["the learned potential PET-MAD, with D3's dispersion, relaxed 32 placings, and has a work of separation of 2.31 J/m² for this one", "BaTiO₃ ends, before relaxing and in one cell of its face, in O, BaTiO at 1.4 Å, O₂ at 2.8 Å (the cut goes through a plane of O₂, and leaves it partly filled, with O)", "BaZnO₂ ends, before relaxing and in one cell of its face, in O, O at 0.3 Å, Ba₃Zn₂O at 1.2 Å, ZnO at 1.5 Å (the cut goes through a plane of O₂, and leaves it partly filled, with O)", "BaZnO₂ is chiral, and the search may have laid it in either hand"], "other_endings": [], "bonding": "shortest distance across 1.92 Å (O–Ti, the film's atom first); contacts within 1.17 times their covalent radii and 0.7 Å of both atoms' shortest: O–Ti 2.9 per nm² at 1.92–2.00 Å, Zn–O 2.9 per nm² at 1.97–2.05 Å, Ba–O 10.3 per nm² at 2.71–2.97 Å, O–Ba 2.9 per nm² at 2.75–2.94 Å", "structure": {"cell_A": [[0.0, 5.623, 0.0], [-12.114, 0.0, 0.0], [0.0, 0.0, 53.76]], "symbols": "O Ba Ti O O O Ba Ti O O O Ba Ti O O O Ba Ti O O O Ba Ti O O O Ba Ti O O O Ba Ti O O O Ba Ti O O O Ba Ti O O O Ba Ti O O O Ba Ti O O O Ba Ti O O O Ba Ti O O O Ba Ti O O O Ba Ti O O O Ba Ti O O O Ba Ti O O O Ba Ti O O O Ba Ti O O O Ba Ti O O O Ba Ti O O O O Zn O Ba Ba Zn Ba O Zn O O O O Zn O Ba Ba Zn Ba O Zn O O O O Zn O Ba Ba Zn Ba O Zn O O O O Zn O Ba Ba Zn Ba O Zn O O O O Zn O Ba Ba Zn Ba O Zn O O O O Zn O Ba Ba Zn Ba O Zn O O O O Zn O Ba Ba Zn Ba O Zn O O", "substrate_atoms": 105, "positions_from_the_learned_potential_A": [[-6.1, 1.4, 7.3], [-8.08, 5.62, 8.33], [-6.02, 2.59, 8.57], [-4.11, 2.93, 8.49], [-6.12, 4.35, 9.81], [-6.09, 1.46, 9.97], [-8.06, 2.79, 11.32], [-5.97, 5.54, 11.28], [-4.13, 5.61, 11.28], [-6.1, 1.41, 12.71], [-6.1, 4.22, 12.71], [-8.06, 0.0, 14.11], [-5.99, 2.81, 14.11], [-4.12, 2.81, 14.11], [-6.1, 4.22, 15.52], [-6.1, 1.41, 15.52], [-8.06, 2.81, 16.92], [-5.99, 0.0, 16.92], [-4.12, 0.0, 16.92], [-6.1, 1.41, 18.33], [-6.1, 4.22, 18.33], [-8.06, 0.0, 19.74], [-5.99, 2.81, 19.74], [-4.12, 2.81, 19.74], [-6.1, 4.21, 21.18], [-6.1, 1.41, 21.15], [-8.13, 2.83, 22.54], [-6.01, 5.58, 22.49], [-4.17, 5.62, 22.56], [-6.11, 1.42, 23.96], [-6.12, 4.32, 24.07], [-8.15, 0.04, 25.42], [-6.03, 2.72, 25.18], [-4.16, 2.91, 25.38], [-6.11, 1.84, 26.81], [-2.06, 1.4, 7.3], [-4.04, 5.62, 8.33], [-1.98, 2.59, 8.57], [-0.07, 2.93, 8.49], [-2.08, 4.35, 9.81], [-2.05, 1.46, 9.97], [-4.02, 2.79, 11.32], [-1.93, 5.54, 11.28], [-0.09, 5.61, 11.28], [-2.06, 1.41, 12.71], [-2.06, 4.22, 12.71], [-4.03, 0.0, 14.11], [-1.95, 2.81, 14.11], [-0.08, 2.81, 14.11], [-2.06, 4.22, 15.52], [-2.06, 1.41, 15.52], [-4.03, 2.81, 16.92], [-1.95, 0.0, 16.92], [-0.08, 0.0, 16.92], [-2.06, 1.41, 18.33], [-2.06, 4.22, 18.33], [-4.03, 0.0, 19.74], [-1.95, 2.81, 19.74], [-0.08, 2.81, 19.74], [-2.08, 4.22, 21.13], [-2.08, 1.41, 21.15], [-3.97, 2.81, 22.53], [-1.93, 0.0, 22.57], [-0.09, 0.02, 22.56], [-2.1, 1.36, 23.98], [-2.06, 4.21, 23.92], [-3.98, 0.03, 25.35], [-1.92, 2.84, 25.41], [-0.07, 2.81, 25.32], [-2.02, 4.19, 26.67], [-10.14, 1.4, 7.3], [-0.0, 5.62, 8.33], [-10.05, 2.59, 8.57], [-8.15, 2.93, 8.49], [-10.16, 4.35, 9.81], [-10.13, 1.46, 9.97], [-12.1, 2.79, 11.32], [-10.01, 5.54, 11.28], [-8.17, 5.61, 11.28], [-10.14, 1.41, 12.71], [-10.14, 4.22, 12.71], [-12.1, 0.0, 14.11], [-10.03, 2.81, 14.11], [-8.16, 2.81, 14.11], [-10.14, 4.22, 15.52], [-10.14, 1.41, 15.52], [-12.1, 2.81, 16.92], [-10.03, 0.0, 16.92], [-8.16, 0.0, 16.92], [-10.14, 1.41, 18.33], [-10.14, 4.22, 18.33], [-12.1, 0.0, 19.74], [-10.03, 2.81, 19.74], [-8.16, 2.81, 19.74], [-10.13, 4.22, 21.13], [-10.14, 1.42, 21.11], [-12.08, 2.83, 22.54], [-10.01, 0.02, 22.58], [-8.13, 0.01, 22.55], [-10.1, 1.44, 23.9], [-10.15, 4.3, 23.93], [-12.08, 0.03, 25.36], [-10.06, 2.84, 25.46], [-8.13, 2.94, 25.39], [-10.15, 1.47, 26.64], [-0.84, 4.15, 46.46], [-8.99, 1.77, 46.21], [-8.78, 0.23, 45.33], [-3.36, 5.32, 45.38], [-2.78, 2.8, 45.79], [-11.1, 2.92, 45.51], [-5.02, 0.32, 45.07], [-7.04, 2.95, 45.32], [-6.8, 5.56, 45.13], [-1.32, 5.4, 45.19], [-0.94, 1.47, 44.42], [-9.38, 4.55, 44.19], [-4.75, 1.98, 43.99], [-1.26, 4.36, 43.39], [-0.83, 2.64, 42.81], [-7.44, 2.63, 42.73], [-7.16, 0.04, 42.46], [-3.11, 0.17, 42.55], [-9.21, 3.28, 42.6], [-11.3, 5.61, 42.53], [-10.94, 2.58, 42.44], [-5.46, 2.68, 42.37], [-5.07, 4.33, 41.54], [-1.51, 1.83, 41.21], [-8.97, 4.61, 41.02], [-5.48, 1.52, 40.71], [-5.03, 5.48, 39.93], [-11.68, 5.4, 39.88], [-11.35, 2.82, 39.77], [-7.38, 2.94, 39.7], [-1.3, 0.51, 39.71], [-3.38, 2.84, 39.66], [-3.05, 5.43, 39.56], [-9.71, 5.46, 39.49], [-9.3, 1.51, 38.69], [-5.75, 4.65, 38.37], [-1.07, 1.79, 38.16], [-9.7, 4.33, 37.84], [-9.25, 2.66, 37.06], [-3.79, 2.59, 37.02], [-3.45, 0.01, 36.9], [-11.6, 0.13, 36.83], [-5.52, 3.32, 36.84], [-7.6, 0.02, 36.79], [-7.27, 2.62, 36.7], [-1.82, 2.65, 36.62], [-1.41, 4.32, 35.83], [-9.97, 1.83, 35.51], [-5.29, 4.61, 35.29], [-1.81, 1.52, 34.98], [-1.36, 5.48, 34.2], [-8.01, 5.4, 34.15], [-7.67, 2.82, 34.03], [-3.7, 2.94, 33.97], [-9.74, 0.51, 33.98], [-11.82, 2.84, 33.92], [-11.49, 5.43, 33.83], [-6.04, 5.46, 33.75], [-5.63, 1.51, 32.96], [-2.08, 4.65, 32.64], [-9.52, 1.84, 32.47], [-6.02, 4.33, 32.1], [-5.59, 2.66, 31.33], [-0.15, 2.6, 31.26], [-11.85, 5.61, 31.17], [-8.0, 0.07, 31.07], [-1.86, 3.35, 31.1], [-3.94, 0.03, 31.04], [-3.61, 2.65, 30.89], [-10.27, 2.64, 30.93], [-9.89, 4.21, 29.94], [-6.29, 1.71, 29.83], [-1.6, 4.75, 29.59], [-10.24, 1.32, 29.46], [-9.78, 5.48, 28.31], [-4.27, 5.48, 28.29], [-4.03, 2.84, 28.21], [-12.06, 2.84, 28.28], [-6.07, 0.44, 28.3], [-8.23, 2.74, 28.26], [-7.78, 5.31, 28.14], [-2.27, 5.57, 28.05], [-2.0, 1.5, 26.89], [-10.26, 4.19, 26.81]], "relaxed_positions_A": [[-6.1, 1.4, 7.3], [-8.08, 5.62, 8.33], [-6.02, 2.59, 8.57], [-4.11, 2.93, 8.49], [-6.12, 4.35, 9.81], [-6.09, 1.46, 9.97], [-8.06, 2.79, 11.32], [-5.97, 5.54, 11.28], [-4.13, 5.61, 11.28], [-6.1, 1.41, 12.71], [-6.1, 4.22, 12.71], [-8.06, 0.0, 14.11], [-5.99, 2.81, 14.11], [-4.12, 2.81, 14.11], [-6.1, 4.22, 15.52], [-6.1, 1.41, 15.52], [-8.06, 2.81, 16.92], [-5.99, 0.0, 16.92], [-4.12, 0.0, 16.92], [-6.1, 1.41, 18.33], [-6.1, 4.22, 18.33], [-8.06, 0.0, 19.74], [-5.99, 2.81, 19.74], [-4.12, 2.81, 19.74], [-6.1, 4.21, 21.18], [-6.1, 1.41, 21.15], [-8.14, 2.83, 22.54], [-6.01, 5.59, 22.5], [-4.16, 5.62, 22.56], [-6.11, 1.42, 23.96], [-6.12, 4.33, 24.08], [-8.15, 0.04, 25.42], [-6.03, 2.72, 25.19], [-4.15, 2.91, 25.37], [-6.1, 1.84, 26.81], [-2.06, 1.4, 7.3], [-4.04, 5.62, 8.33], [-1.98, 2.59, 8.57], [-0.07, 2.93, 8.49], [-2.08, 4.35, 9.81], [-2.05, 1.46, 9.97], [-4.02, 2.79, 11.32], [-1.93, 5.54, 11.28], [-0.09, 5.61, 11.28], [-2.06, 1.41, 12.71], [-2.06, 4.22, 12.71], [-4.03, 0.0, 14.11], [-1.95, 2.81, 14.11], [-0.08, 2.81, 14.11], [-2.06, 4.22, 15.52], [-2.06, 1.41, 15.52], [-4.03, 2.81, 16.92], [-1.95, 0.0, 16.92], [-0.08, 0.0, 16.92], [-2.06, 1.41, 18.33], [-2.06, 4.22, 18.33], [-4.03, 0.0, 19.74], [-1.95, 2.81, 19.74], [-0.08, 2.81, 19.74], [-2.07, 4.22, 21.13], [-2.08, 1.42, 21.14], [-3.97, 2.81, 22.54], [-1.93, 0.0, 22.57], [-0.09, 0.03, 22.55], [-2.1, 1.37, 23.98], [-2.06, 4.21, 23.91], [-3.98, 0.02, 25.36], [-1.92, 2.84, 25.41], [-0.07, 2.82, 25.31], [-2.02, 4.19, 26.66], [-10.14, 1.4, 7.3], [-0.0, 5.62, 8.33], [-10.05, 2.59, 8.57], [-8.15, 2.93, 8.49], [-10.16, 4.35, 9.81], [-10.13, 1.46, 9.97], [-12.1, 2.79, 11.32], [-10.01, 5.54, 11.28], [-8.17, 5.61, 11.28], [-10.14, 1.41, 12.71], [-10.14, 4.22, 12.71], [-12.1, 0.0, 14.11], [-10.03, 2.81, 14.11], [-8.16, 2.81, 14.11], [-10.14, 4.22, 15.52], [-10.14, 1.41, 15.52], [-12.1, 2.81, 16.92], [-10.03, 0.0, 16.92], [-8.16, 0.0, 16.92], [-10.14, 1.41, 18.33], [-10.14, 4.22, 18.33], [-12.1, 0.0, 19.74], [-10.03, 2.81, 19.74], [-8.16, 2.81, 19.74], [-10.13, 4.22, 21.13], [-10.14, 1.42, 21.11], [-12.08, 2.83, 22.54], [-10.01, 0.02, 22.58], [-8.13, 0.02, 22.54], [-10.1, 1.44, 23.9], [-10.15, 4.3, 23.93], [-12.09, 0.03, 25.36], [-10.06, 2.84, 25.46], [-8.13, 2.93, 25.39], [-10.15, 1.47, 26.64], [-0.85, 4.15, 46.45], [-9.0, 1.76, 46.21], [-8.79, 0.22, 45.33], [-3.37, 5.31, 45.38], [-2.79, 2.79, 45.78], [-11.11, 2.91, 45.51], [-5.03, 0.31, 45.07], [-7.05, 2.95, 45.32], [-6.8, 5.56, 45.12], [-1.33, 5.4, 45.18], [-0.95, 1.47, 44.41], [-9.39, 4.55, 44.19], [-4.76, 1.97, 43.99], [-1.27, 4.36, 43.38], [-0.84, 2.63, 42.8], [-7.45, 2.63, 42.73], [-7.16, 0.04, 42.46], [-3.12, 0.17, 42.54], [-9.22, 3.28, 42.59], [-11.31, 5.61, 42.53], [-10.95, 2.57, 42.44], [-5.47, 2.67, 42.36], [-5.08, 4.33, 41.54], [-1.52, 1.82, 41.21], [-8.98, 4.6, 41.02], [-5.49, 1.51, 40.71], [-5.04, 5.47, 39.92], [-11.69, 5.39, 39.88], [-11.36, 2.82, 39.76], [-7.39, 2.94, 39.7], [-1.31, 0.5, 39.71], [-3.39, 2.83, 39.65], [-3.06, 5.42, 39.56], [-9.72, 5.46, 39.48], [-9.31, 1.51, 38.69], [-5.76, 4.64, 38.37], [-1.08, 1.79, 38.15], [-9.71, 4.32, 37.84], [-9.26, 2.66, 37.06], [-3.8, 2.58, 37.01], [-3.46, 0.0, 36.9], [-11.6, 0.13, 36.83], [-5.53, 3.31, 36.84], [-7.61, 0.02, 36.79], [-7.28, 2.61, 36.69], [-1.83, 2.65, 36.62], [-1.42, 4.32, 35.82], [-9.98, 1.83, 35.5], [-5.3, 4.6, 35.29], [-1.81, 1.51, 34.97], [-1.37, 5.47, 34.19], [-8.02, 5.39, 34.15], [-7.68, 2.82, 34.03], [-3.71, 2.94, 33.96], [-9.75, 0.5, 33.98], [-11.83, 2.83, 33.92], [-11.5, 5.42, 33.83], [-6.05, 5.46, 33.75], [-5.64, 1.51, 32.96], [-2.09, 4.64, 32.64], [-9.52, 1.83, 32.46], [-6.02, 4.33, 32.09], [-5.59, 2.65, 31.32], [-0.14, 2.6, 31.26], [-11.85, 5.61, 31.17], [-8.0, 0.08, 31.08], [-1.87, 3.35, 31.1], [-3.95, 0.03, 31.04], [-3.61, 2.64, 30.88], [-10.27, 2.65, 30.92], [-9.9, 4.22, 29.94], [-6.29, 1.7, 29.83], [-1.59, 4.73, 29.58], [-10.24, 1.33, 29.44], [-9.79, 5.49, 28.29], [-4.27, 5.46, 28.28], [-4.01, 2.83, 28.22], [-12.06, 2.85, 28.28], [-6.07, 0.43, 28.3], [-8.22, 2.74, 28.26], [-7.79, 5.32, 28.12], [-2.27, 5.57, 28.04], [-2.0, 1.5, 26.89], [-10.26, 4.2, 26.81]], "largest_force_eV_per_A": 0.058}, "notes_on_the_results": {"warnings": ["BaTiO₃'s bare levels, and so the dipole, are those of its partly filled plane, and may be far from a real surface's. So may the line-up, where the crystals hardly bond.", "BaZnO₂'s bare levels, and so the dipole, are those of its partly filled plane, and may be far from a real surface's. So may the line-up, where the crystals hardly bond.", "The joined cell has rearranged, moving an atom of O in BaTiO₃ by 2.8 Å, and another search could end elsewhere.", "Alone, the slab of BaTiO₃ has rearranged, moving an atom of O by 2.8 Å, much as in the joined cell. Its bare levels are that slab's, and the work is measured against it."]}, "run_times": ["structure search with the learned potential PET-MAD and D3 (189 atoms): 510 s on 16 vCPUs (AMD EPYC).", "r²SCAN+rVV10 potentials and edges of a bulk crystal in our DFT code, 2 runs (5 to 12 atoms): 7 to 10 s each on 16 vCPUs (Intel Xeon).", "HSE06 band edges of a bulk crystal in our DFT code, 2 runs (5 to 12 atoms): 13 to 14 s each on 16 vCPUs (AMD EPYC, Intel Xeon).", "r²SCAN+rVV10 relaxation of a slab in our DFT code, 3 runs (84 to 189 atoms): 85 to 329 s each on 16 vCPUs (AMD EPYC).", "r²SCAN+rVV10 single point of a slab in our DFT code, 3 runs (84 to 189 atoms): 47 to 198 s each on 16 vCPUs (AMD EPYC)."]}